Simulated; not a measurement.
{"material": "C222₁ BaNb₂O₆(001) on R-3m CaUO₄(01-12)", "family": "junctions of semiconductors and insulators", "design": {"substrate": "CaUO4", "film": "BaNb2O6", "fit": 1}, "method": "One abrupt interface between two stoichiometric slabs in vacuum, at 0 K, with the film strained to the substrate. The bulk runs that line the slabs up are on that build too, but HSE06's edges are from an earlier one, and keep the places that they have there against the middle of r²SCAN+rVV10's gap. Indices are on the axes of each space group's standard setting. Each crystal was relaxed beforehand in r²SCAN+rVV10 in VASP. The learned potential PET-MAD ranked its faces and endings, and with D3 chose the arrangement, and but for magnetic metals and some other magnets set the film's thinning and inner displacements and each slab's far face, which DFT at first holds as they are. On earlier builds of our DFT code (PAW, 480 eV, dipole correction), r²SCAN+rVV10 first relaxed up to 6 Å on each side of the interface, and the same atoms of each slab alone, for up to three pairs of endings. The reported pair is the one that then had the highest work of separation less the cost of its two cuts, which is the potential's less what the bare slabs gain in DFT. Our DFT code's own optimiser moved every atom of the film, in the joined cell and alone, and the substrate's outer layers in the joined cell. The bare substrate stayed as it was. Band edges are those of the unstrained bulk crystals in HSE06, plus any spin–orbit shift, lined up by the atoms' potentials in each slab's middle, and followed to the interface along any field there. The spin–orbit shifts of CaUO₄ and BaNb₂O₆ are from r²SCAN in VASP.", "check_against_measurements": {"summary": "The valence offsets were compared with published measurements on 103 pairs, whatever face was measured, and the conduction offsets on 40, many of them derived from measured gaps. They were 0.91 and 0.93 eV off (root mean square). Half of the valence offsets were within 0.38 eV, but 19 missed by over 1 eV, and the worst by 3.9 eV. Sorted afterwards, those with a face that is said to be made neutral by a partly filled plane, or with a warning of a field, did no better than predicting no change, and those with a gap of over 6 eV were about 1.2 eV off. The work and the dipole are unchecked. About a fifth of the library was added after this comparison: most of its magnets, ordered alloys and semimetals, every crystal of over 24 atoms, and those with Pr, Nd or a noble gas.", "properties": {"valence offset": {"bar": "missed, with a mean error in a change of 0.92 eV, against a bar of 0.35 and 1.76 for predicting no change", "least_change_taken_as_resolved": "0.95 eV"}, "conduction offset": {"bar": "missed, with a mean error in a change of 0.70 eV, against a bar of 0.35 and 1.42 for predicting no change", "least_change_taken_as_resolved": "0.95 eV"}}}, "known_limit": "Our DFT code often warns that a k-mesh, which is shifted off Γ, lacks the crystal's symmetry. For 107 bulk crystals with that warning, the HSE06 gaps were within 0.1 eV of VASP's. Its effect on the slabs is untested.", "warnings": ["Only those faces of BaNb₂O₆ that have small cells were tried, so it may have one of lower energy.", "Nothing tests how far the two crystals would react in time, or whether this interface could be grown. Other faces, endings or oxygen contents can give very different values."], "caution": "Some of these results are doubtful; see the notes after them.", "substrate": {"formula": "CaUO4", "space_group": "R-3m", "lattice_lengths_A": [3.857, 3.857, 17.635], "face": "(01-12)", "cells_in_the_ending": 1, "outer_planes_before_relaxing": "O₂, CaU at 0.9 Å, O₂ at 1.6 Å", "on_the_relaxed_bare_face": "each element's outermost atom lies at a depth of 0.0 Å for O, 0.9 Å for Ca and 0.9 Å for U", "hse06_gap_eV": 3.56, "r2scan_rvv10_gap_without_spin_orbit_coupling_eV": 2.57, "spin_orbit_coupling_included": true, "bare_ionisation_energy_eV": 7.49, "bare_electron_affinity_eV": 3.92}, "film": {"formula": "BaNb2O6", "space_group": "C222_1", "lattice_lengths_A": [7.748, 12.237, 10.291], "face": "(001)", "cells_in_the_ending": 1, "outer_planes_before_relaxing": "O₃, Nb₂ at 0.4 Å, O at 0.9 Å, O₂ at 1.2 Å", "on_the_relaxed_bare_face": "each element's outermost atom lies at a depth of 0.0 Å for O, 0.6 Å for Nb and 3.9 Å for Ba", "note": "The lattice lengths are the unstrained crystal's, and the bare levels the strained film's.", "hse06_gap_eV": 4.34, "r2scan_rvv10_gap_without_spin_orbit_coupling_eV": 3.35, "spin_orbit_coupling_included": true, "bare_ionisation_energy_eV": 7.7, "bare_electron_affinity_eV": 3.37}, "fit": "1 cell of BaNb₂O₆(001) on 2 of CaUO₄(01-12), with [1-10] along [20-2-1], in 48.5 Å² and 144 atoms; the film is strained by +2.7% and −0.4% in the plane, and started at −0.8% along its normal", "values": {"valence_offset_eV": 0.44, "conduction_offset_eV": 1.21, "work_of_separation_J_per_m2": 1.72, "shortest_distance_across_A": 2.03, "interface_dipole_eV": 0.66, "alignment": "staggered (type II), with the lower conduction edge in CaUO₄ and the higher valence edge in BaNb₂O₆"}, "standard_errors": {}, "definitions": {"valence_offset_eV": "The film's valence edge less the substrate's.", "conduction_offset_eV": "The film's conduction edge less the substrate's.", "work_of_separation_J_per_m2": "The energy to part the interface into two relaxed slabs, with the film still strained.", "shortest_distance_across_A": "The shortest distance between an atom of the substrate and one of the film.", "interface_dipole_eV": "How far joining raises the film's levels against the substrate's, from where a common vacuum level puts them."}, "search": ["the learned potential PET-MAD, with D3's dispersion, relaxed 48 placings of 3 pairs of endings, and has a work of separation of 1.77 J/m² for this one", "CaUO₄ ends, before relaxing and in one cell of its face, in O₂, CaU at 0.9 Å, O₂ at 1.6 Å", "BaNb₂O₆ ends, before relaxing and in one cell of its face, in O₃, Nb₂ at 0.4 Å, O at 0.9 Å, O₂ at 1.2 Å", "BaNb₂O₆ is chiral, and the search may have laid it in either hand"], "other_endings": ["ranked 0.97 J/m² behind, while the films were nearly rigid, was the pair with BaNb₂O₆ ending in BaO, O₃ at 1.4 Å, Nb₂ at 1.8 Å, O at 2.2 Å (the cut goes through a plane of Ba₂O₂, and leaves it partly filled, with BaO)", "ranked 0.98 J/m² behind, while the films were nearly rigid, was the pair with BaNb₂O₆ ending in BaO, O₃ at 1.4 Å, Nb₂ at 1.8 Å, O at 2.2 Å (the cut goes through a plane of Ba₂O₂, and leaves it partly filled, with BaO)", "only the first pair of endings had its film freed, so the others' values aren't given"], "bonding": "shortest distance across 2.03 Å (Nb–O, the film's atom first); contacts within 1.17 times their covalent radii and 0.7 Å of both atoms' shortest: Nb–O 4.1 per nm² at 2.03–2.05 Å, O–Ca 4.1 per nm² at 2.34 Å, O–U 4.1 per nm² at 2.50–2.97 Å", "structure": {"cell_A": [[3.857, 6.286, 0.0], [-3.857, 6.286, 0.0], [0.0, 0.0, 51.2]], "symbols": "O O Ca U O O O O Ca U O O O O Ca U O O O O Ca U O O O O Ca U O O O O Ca U O O O O Ca U O O O O Ca U O O O O Ca U O O O O Ca U O O O O Ca U O O O O Ca U O O O Ba Ba O O O O Nb Nb O O O O Nb Nb O O O O Ba Ba O O O O Nb Nb O O O O Nb Nb O O O O Ba Ba O O O O Nb Nb O O O O Nb Nb O O O O Ba Ba O O O O Nb Nb O O O O Nb Nb O O O", "substrate_atoms": 72, "positions_from_the_learned_potential_A": [[-1.92, 8.9, 6.62], [-0.0, 5.2, 6.73], [-1.93, 6.61, 7.5], [-0.01, 3.44, 7.51], [0.0, 1.59, 8.2], [1.92, 4.39, 8.37], [-0.0, 3.75, 9.79], [-1.93, 6.51, 9.91], [-0.0, 1.53, 10.63], [1.92, 4.67, 10.61], [-1.93, 9.12, 11.33], [-0.0, 11.86, 11.47], [1.93, 5.0, 12.88], [0.0, 1.44, 13.04], [-1.93, 9.02, 13.74], [0.0, 5.88, 13.74], [0.0, 4.04, 14.44], [-1.93, 6.76, 14.59], [0.0, 6.18, 16.0], [-1.93, 8.91, 16.16], [0.0, 3.92, 16.86], [-1.93, 7.06, 16.86], [1.93, 5.22, 17.56], [-0.0, 7.94, 17.72], [-1.93, 7.36, 19.14], [-0.0, 3.81, 19.27], [1.93, 5.14, 19.98], [-0.01, 1.98, 19.98], [0.01, 0.15, 20.72], [-1.92, 9.18, 20.8], [-0.01, 2.32, 22.25], [1.94, 5.03, 22.4], [-0.02, 0.11, 23.28], [1.94, 3.17, 23.0], [-1.92, 7.71, 23.78], [-0.13, 10.25, 24.07], [1.94, 8.9, 6.62], [-0.0, 11.49, 6.73], [1.93, 6.61, 7.5], [-0.01, 9.72, 7.51], [0.0, 7.88, 8.2], [-1.93, 4.39, 8.37], [-0.0, 10.04, 9.79], [1.93, 6.51, 9.91], [-0.0, 7.82, 10.63], [-1.93, 4.67, 10.61], [1.93, 9.12, 11.33], [-0.0, 5.58, 11.47], [-1.93, 5.0, 12.88], [0.0, 7.72, 13.04], [1.93, 9.02, 13.74], [0.0, 12.16, 13.74], [0.0, 10.32, 14.44], [1.93, 6.76, 14.59], [0.0, 12.47, 16.0], [1.93, 8.91, 16.16], [0.0, 10.21, 16.86], [1.93, 7.06, 16.86], [-1.93, 5.22, 17.56], [-0.0, 1.66, 17.72], [1.93, 7.36, 19.16], [0.0, 10.1, 19.27], [-1.93, 5.14, 19.98], [0.01, 8.26, 19.97], [-0.0, 6.44, 20.72], [1.93, 9.21, 20.84], [0.02, 8.59, 22.24], [-1.92, 5.04, 22.5], [0.02, 6.4, 23.28], [-1.93, 3.22, 23.11], [1.93, 7.77, 23.84], [0.15, 3.98, 24.07], [0.17, 3.24, 44.57], [1.94, 7.85, 44.11], [-1.91, 7.66, 44.04], [-0.16, 9.54, 44.58], [-1.93, 4.15, 43.07], [3.67, 6.02, 43.26], [0.2, 6.01, 43.25], [-0.02, 10.4, 42.96], [0.04, 4.1, 42.95], [1.93, 3.78, 42.48], [0.3, 8.48, 42.1], [-0.3, 2.2, 42.09], [-1.92, 6.93, 41.61], [0.08, 0.49, 41.21], [0.05, 6.76, 41.21], [0.19, 11.15, 40.92], [-0.18, 4.85, 40.92], [1.94, 6.61, 40.9], [-0.3, 7.59, 39.48], [-1.92, 3.24, 39.45], [1.93, 4.01, 39.46], [0.29, 1.32, 39.48], [1.93, 6.69, 38.08], [0.25, 11.21, 38.05], [-0.28, 4.95, 38.05], [-0.11, 0.53, 37.66], [-0.14, 6.87, 37.63], [-1.94, 7.17, 37.23], [-0.41, 2.38, 36.93], [0.43, 8.67, 36.94], [1.92, 3.93, 36.61], [-0.14, 10.36, 36.18], [-0.13, 4.12, 36.15], [3.6, 6.09, 35.81], [0.25, 6.11, 35.82], [-1.93, 4.39, 35.75], [0.29, 3.4, 34.38], [1.91, 7.74, 34.35], [-1.94, 6.98, 34.36], [-0.29, 9.67, 34.37], [-1.94, 4.3, 32.97], [3.6, 6.06, 32.94], [0.27, 6.04, 32.94], [0.1, 10.46, 32.55], [0.13, 4.12, 32.52], [1.93, 3.83, 32.13], [0.41, 8.61, 31.82], [-0.44, 2.32, 31.83], [-1.93, 7.07, 31.51], [0.13, 0.63, 31.07], [0.12, 6.87, 31.04], [0.25, 11.19, 30.7], [-0.25, 4.88, 30.71], [1.92, 6.61, 30.65], [-0.28, 7.62, 29.31], [-1.92, 3.24, 29.29], [1.95, 4.07, 29.26], [0.24, 1.31, 29.29], [1.9, 6.73, 27.83], [0.28, 11.3, 27.81], [-0.26, 5.02, 27.82], [-0.2, 0.73, 27.35], [-0.22, 7.02, 27.38], [-1.99, 7.26, 27.17], [-0.39, 2.55, 26.87], [0.36, 8.79, 26.86], [1.95, 3.95, 26.16], [0.15, 10.53, 26.05], [0.1, 4.27, 26.04], [3.67, 6.19, 25.6], [0.14, 6.19, 25.61], [-1.91, 4.2, 25.42]], "relaxed_positions_A": [[-1.92, 8.9, 6.62], [-0.0, 5.2, 6.73], [-1.93, 6.61, 7.5], [-0.01, 3.44, 7.51], [0.0, 1.59, 8.2], [1.92, 4.39, 8.37], [-0.0, 3.75, 9.79], [-1.93, 6.51, 9.91], [-0.0, 1.53, 10.63], [1.92, 4.67, 10.61], [-1.93, 9.12, 11.33], [0.0, 11.86, 11.47], [1.93, 5.0, 12.88], [0.0, 1.44, 13.04], [-1.93, 9.02, 13.74], [0.0, 5.88, 13.74], [-0.0, 4.04, 14.44], [-1.93, 6.76, 14.59], [-0.0, 6.18, 16.0], [-1.93, 8.91, 16.16], [0.0, 3.92, 16.86], [-1.93, 7.06, 16.86], [1.93, 5.22, 17.56], [-0.0, 7.94, 17.72], [-1.93, 7.36, 19.13], [-0.0, 3.81, 19.28], [1.93, 5.13, 19.99], [-0.0, 1.97, 19.98], [0.0, 0.14, 20.71], [-1.93, 9.16, 20.82], [-0.01, 2.29, 22.23], [1.93, 5.02, 22.42], [-0.02, 0.08, 23.27], [1.93, 3.16, 23.04], [-1.93, 7.69, 23.8], [-0.08, 10.25, 24.0], [1.94, 8.9, 6.62], [-0.0, 11.49, 6.73], [1.93, 6.61, 7.5], [-0.01, 9.72, 7.51], [0.0, 7.88, 8.2], [-1.93, 4.39, 8.37], [-0.0, 10.04, 9.79], [1.93, 6.51, 9.91], [-0.0, 7.82, 10.63], [-1.93, 4.67, 10.61], [1.93, 9.12, 11.33], [-0.0, 5.58, 11.47], [-1.93, 5.0, 12.88], [-0.0, 7.72, 13.04], [1.93, 9.02, 13.74], [0.0, 12.16, 13.74], [-0.0, 10.32, 14.44], [1.93, 6.76, 14.59], [0.0, 12.47, 16.0], [1.93, 8.91, 16.16], [-0.0, 10.21, 16.86], [1.93, 7.06, 16.86], [-1.93, 5.22, 17.56], [-0.0, 1.66, 17.72], [1.93, 7.37, 19.14], [0.0, 10.09, 19.28], [-1.93, 5.13, 19.99], [0.0, 8.25, 19.98], [-0.0, 6.42, 20.7], [1.93, 9.17, 20.84], [0.0, 8.57, 22.23], [-1.93, 5.02, 22.46], [0.02, 6.37, 23.28], [-1.93, 3.2, 23.1], [1.93, 7.76, 23.83], [0.09, 3.97, 24.0], [0.16, 3.33, 44.58], [1.93, 7.96, 44.07], [-1.93, 7.74, 44.05], [-0.17, 9.62, 44.58], [-1.93, 4.26, 43.07], [3.68, 6.14, 43.26], [0.18, 6.13, 43.26], [-0.04, 10.51, 42.97], [0.02, 4.22, 42.97], [1.92, 3.9, 42.49], [0.29, 8.64, 42.05], [-0.3, 2.35, 42.04], [-1.93, 7.09, 41.6], [0.04, 0.6, 41.2], [-0.0, 6.88, 41.2], [0.17, 11.26, 40.94], [-0.19, 4.97, 40.94], [1.93, 6.75, 40.97], [-0.26, 7.6, 39.43], [-1.95, 3.32, 39.68], [1.9, 3.94, 39.59], [0.27, 1.3, 39.42], [1.92, 6.53, 38.12], [0.24, 11.1, 38.05], [-0.28, 4.83, 38.05], [-0.15, 0.45, 37.64], [-0.13, 6.79, 37.6], [-1.94, 7.01, 37.23], [-0.43, 2.22, 36.84], [0.44, 8.52, 36.85], [1.91, 3.75, 36.67], [-0.17, 10.27, 36.24], [-0.14, 4.03, 36.19], [3.56, 5.96, 35.81], [0.26, 5.98, 35.81], [-1.94, 4.26, 35.77], [0.3, 3.36, 34.37], [1.91, 7.68, 34.34], [-1.95, 6.87, 34.37], [-0.33, 9.64, 34.37], [-1.95, 4.27, 32.98], [3.58, 6.01, 32.95], [0.24, 5.99, 32.95], [0.08, 10.4, 32.6], [0.12, 4.05, 32.55], [1.92, 3.81, 32.09], [0.39, 8.57, 31.83], [-0.45, 2.29, 31.83], [-1.94, 7.05, 31.54], [0.12, 0.55, 31.06], [0.09, 6.8, 31.07], [0.25, 11.16, 30.7], [-0.27, 4.85, 30.7], [1.91, 6.56, 30.68], [-0.29, 7.55, 29.3], [-1.93, 3.2, 29.35], [1.94, 4.01, 29.35], [0.22, 1.25, 29.28], [1.89, 6.66, 27.83], [0.21, 11.2, 27.79], [-0.22, 4.93, 27.81], [-0.21, 0.66, 27.35], [-0.21, 6.95, 27.41], [-2.0, 7.11, 27.18], [-0.37, 2.47, 26.84], [0.32, 8.71, 26.83], [1.94, 3.83, 25.94], [0.1, 10.45, 26.03], [0.06, 4.21, 26.02], [3.66, 6.12, 25.59], [0.13, 6.12, 25.6], [-1.92, 4.11, 25.42]], "largest_force_eV_per_A": 0.006}, "notes_on_the_results": {"warnings": ["The slab of BaNb₂O₆ carries a field, by which its levels are put 0.16 eV higher at the interface than in its middle. The values are less sure for that.", "In the joined cell, through much of the slab of BaNb₂O₆, some distances between neighbours have changed by about 0.3 Å beyond any strain, so it may no longer have the structure that is named.", "The film is thin, and has vacuum above it, so one under an electrode could keep more polarisation. Where the cell is wide enough, it may have lost its field by splitting into columns that are polarised in opposite directions, in a pattern that depends on the cell and can differ between the joined cell and the film alone. The comparison with measurements had nearly rigid films, and doesn't test a freed one.", "The pairs of endings were ranked with nearly rigid films, and another could come first if its film were freed too. The standard errors don't allow for that, or for a tie."]}, "run_times": ["structure search with the learned potential PET-MAD and D3 (144 atoms): 687 s on 16 vCPUs (AMD EPYC).", "r²SCAN+rVV10 potentials and edges of a bulk crystal in our DFT code (6 atoms): 7 s on 16 vCPUs (AMD EPYC).", "HSE06 band edges of a bulk crystal in our DFT code (6 atoms): 53 s on 16 vCPUs (AMD EPYC).", "r²SCAN+rVV10 potentials and edges of a bulk crystal in our DFT code (36 atoms): 14 s on 16 vCPUs (AMD EPYC).", "HSE06 band edges of a bulk crystal in our DFT code (36 atoms): 18 s on 60 vCPUs (AMD EPYC).", "r²SCAN+rVV10 relaxation of a slab in our DFT code, 9 runs (72 to 144 atoms): 974 to 27,347 s each on 16 vCPUs (AMD EPYC, Intel Xeon).", "r²SCAN+rVV10 single point of a slab in our DFT code, 4 runs (72 to 144 atoms): 331 to 5,210 s each on 16 vCPUs (Intel Xeon).", "r²SCAN+rVV10 relaxation of a slab in our DFT code, 3 runs (72 atoms): 130 to 248 s each on 16 vCPUs (Intel Xeon).", "r²SCAN+rVV10 single point of a slab in our DFT code, 3 runs (72 atoms): 70 to 91 s each on 16 vCPUs (Intel Xeon).", "r²SCAN+rVV10 single point of a slab in our DFT code, 2 runs (144 atoms): 201 to 306 s each on 16 vCPUs (Intel Xeon).", "r²SCAN+rVV10 single point of a slab in our DFT code, 3 runs (72 atoms): 55 to 151 s each on 8 vCPUs (AMD EPYC, Intel Xeon).", "potentials and band edges of a bulk crystal in our DFT code, in r²SCAN+rVV10, 2 runs (6 to 36 atoms): 5 to 49 s each on 16 vCPUs (AMD EPYC, Intel Xeon).", "r²SCAN+rVV10 relaxation of a slab in our DFT code, by its own optimiser, 2 runs (72 to 144 atoms): 125 to 888 s each on 32 vCPUs (Intel Xeon).", "HSE06 band edges of CaUO₄, at listed points and over the zone, in our DFT code (6 atoms): 17 s on 16 vCPUs (AMD EPYC).", "HSE06 band edges of BaNb₂O₆, at listed points and over the zone, in our DFT code (36 atoms): 31 s on 16 vCPUs (AMD EPYC)."]}